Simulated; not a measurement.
{"property": "how strain changes a point defect's energies", "host": "4H-SiC", "formula": "SiC", "defect": "B on a site of Si paired with an interstitial C", "symbol": "B_Si–C_i", "method": "Plane-wave PAW DFT, in a supercell of 400 sites with one k-point at Γ, Gaussian smearing of 0.01 eV and no symmetry, at 0 K and without vibrations, dispersion or spin–orbit coupling. Each charge starts from its own lowest site, structure and spin, which a search of many sites, rebonded shapes and random moves had found in r²SCAN and HSE06, without strain and with an older build. HSE06 relaxed the atoms to 0.005 eV/Å without strain, and to 0.01 at each strain of the series. DD-r²SCAN and r²SCAN each moved the atoms again, without strain. Each method has its own lattice and elastic constants, and its cutoff's middle is 390 eV in HSE06, 450 eV in DD-r²SCAN and 450 eV in r²SCAN. DD-r²SCAN is a dielectric-dependent global hybrid on r²SCAN, whose 15.1% of exact exchange is the inverse of r²SCAN's optical permittivity. G₀W₀ gives only the slope of the host's gap, on r²SCAN's orbitals and lattice and among 6×6×2 k-points. Each relaxed cell was searched for lower electronic states, with an open shell's net spin held. A strained one starts from the unstrained structure and magnetic order, so another form may come lower under strain. Dipoles come from the stress less the perfect supercell's, averaged over the defect's own symmetry. Charged formation energies have Kumagai and Oba's correction, with r²SCAN's static permittivity and its slope in the strain. Their dipoles take the band edge's own slope, in place of the program's estimated offset.", "known_error": "Against measurements, and as a share of their mean size, HSE06 missed the volumes of 12 dopants in Si, Ge, GaAs and diamond by 20% on average, the pressure shifts of 16 levels in Si, Ge, GaAs and InP by 19%, and the traceless dipoles of 6 defects in Si and diamond by 26%, with every clear sign right. Most of those levels' shifts are largely the band's own. No other host was checked, and so no oxide or nitride.", "definitions": "Strain and stress are positive in tension. The conventional cell's a lies along x and its b in the plane of x and y, and tensors are listed as xx, yy, zz, yz, xz and xy. The elastic dipole is minus the formation energy's slope in the strain, with the atoms' chemical potentials fixed. The relaxation volume is that energy's slope in the pressure, where 1 Å³ is 6.24 meV/GPa. It's the crystal's change of volume at a fixed number of sites. An atom's listed neighbours are only its nearest, and may leave out bonds that are over about a tenth longer. A charged defect's values depend on where its electrons go, and have the Fermi level tied to the valence band's top unless they name the conduction band. Where a strain splits either edge, dipoles and slopes take its mean, while the series takes the highest valence state and the lowest conduction one. Under biaxial strain the crystal is a film on the named plane with a free face, and under uniaxial stress a bar along the named direction with free sides, both by linear elasticity. Slopes are for the printed orientation under each equivalent plane or direction. The series takes at each sign the one that lowers the energy most, as if the defect could turn. Each charge is oriented and turned by itself, so the difference of two charges' printed slopes needn't be a level's. The values hold only for the printed form and its copies under the host's symmetry. Any form on an unlike site or along an unlike bond (basal instead of along c, or the reverse) wasn't strained, though it can lie close in energy and have slopes of the other sign.", "notes": [], "host_crystal": {"space_group": "P6_3mc", "a_b_c_Å": {"HSE06": [3.073, 3.073, 10.056], "DD-r²SCAN": [3.069, 3.069, 10.048], "r²SCAN": [3.078, 3.078, 10.077]}, "volume_per_atom_Å3": {"HSE06": 10.28, "DD-r²SCAN": 10.25, "r²SCAN": 10.33}, "bulk_modulus_GPa": {"HSE06": 233, "DD-r²SCAN": 235, "r²SCAN": 227}, "elastic_constants_in_HSE06_GPa": {"C11": 528, "C12": 115, "C13": 58, "C33": 577, "C44": 171, "C66": 207}, "band_gap_eV": {"HSE06": 3.15, "DD-r²SCAN": 3.51, "r²SCAN": 2.61}, "gap_under_pressure_meV_per_GPa": {"HSE06": 2.4, "DD-r²SCAN": 3.0, "r²SCAN": 2.2, "G₀W₀": 4.4}, "dipole_to_add_per_unit_charge_for_the_conduction_band_in_HSE06_eV": [-2.6, -2.6, 6.7, 0.0, 0.0, 0.0]}, "states": [{"charge": 1, "net_spin_μB": 0, "structure_in_HSE06": {"point_group_within_0.1_Å": "m", "in_words": "One B has 3 C at 1.46 to 1.57 Å, and lies 0.74 Å from a site of Si, which in the perfect crystal has 4 neighbours at a mean 1.88 Å. One C has 2 C at 1.46 to 1.47 Å and 1 B at 1.46 Å, and lies 0.72 Å from a site of Si, which in the perfect crystal has 4 neighbours at a mean 1.88 Å.", "nearest_atoms_Å": ["B -0.52 0.30 -0.41", "C 0.52 -0.30 0.41", "C 1.56 -0.90 -0.42", "C 0.18 -0.10 1.83", "C -1.61 -0.80 -0.68", "C -0.12 1.79 -0.68"]}, "Bader_charges_and_volumes_in_HSE06": "B +1.98 e and 2.5 Å³; C -0.68 e and 8.5 Å³; the perfect host's C -2.87 e and 16.3 Å³; the perfect host's Si +2.87 e and 4.3 Å³", "elastic_dipole_eV": {"HSE06": [10.9, 0.6, -2.8, -5.6, 9.6, -8.9], "DD-r²SCAN": [11.3, 0.8, -2.6, -5.7, 9.9, -9.1], "r²SCAN": [11.3, 0.9, -2.3, -5.5, 9.6, -9.0]}, "relaxation_volume_Å3": {"HSE06": 2.0, "DD-r²SCAN": 2.1, "r²SCAN": 2.3}, "relaxation_volume_with_the_Fermi_level_at_the_conduction_band_Å3": {"HSE06": 2.4, "DD-r²SCAN": 2.6, "r²SCAN": 2.7}, "slopes_of_the_formation_energy": {"meV_per_%_of_biaxial_strain": {"(0 0 1)": {"HSE06": -121, "DD-r²SCAN": -125, "r²SCAN": -127}}, "meV_per_%_of_strain_under_uniaxial_stress": {"[1 0 0], [0 1 0]": {"HSE06": -110, "DD-r²SCAN": -113, "r²SCAN": -113}, "[1 1 0]": {"HSE06": 77, "DD-r²SCAN": 76, "r²SCAN": 74}}}}, {"charge": 0, "net_spin_μB": 1, "structure_in_HSE06": {"point_group_within_0.04_Å": "m", "in_words": "One B has 3 C at 1.46 to 1.58 Å, and lies 0.71 Å from a site of Si, which in the perfect crystal has 4 neighbours at a mean 1.89 Å. One C has 1 B at 1.46 Å and 2 C at 1.51 Å, and lies 0.75 Å from a site of Si, which in the perfect crystal has 4 neighbours at a mean 1.89 Å. The largest moments, in μB, are 0.43 on C.", "nearest_atoms_Å": ["B -0.52 -0.30 -0.42", "C 0.52 0.30 0.42", "C 1.57 0.91 -0.47", "C 0.15 0.09 1.88", "C -0.16 -1.80 -0.73", "C -1.64 0.77 -0.73"]}, "Bader_charges_and_volumes_in_HSE06": "B +1.99 e and 2.5 Å³; C -0.85 e and 9.3 Å³", "elastic_dipole_eV": {"HSE06": [9.8, -0.9, 2.9, 5.9, 10.2, 9.2], "DD-r²SCAN": [10.1, -0.6, 3.3, 6.0, 10.4, 9.3], "r²SCAN": [10.0, -0.6, 3.1, 5.9, 10.2, 9.2]}, "relaxation_volume_Å3": {"HSE06": 2.7, "DD-r²SCAN": 2.9, "r²SCAN": 2.9}, "slopes_of_the_formation_energy": {"meV_per_%_of_biaxial_strain": {"(0 0 1)": {"HSE06": -83, "DD-r²SCAN": -89, "r²SCAN": -89}}, "meV_per_%_of_strain_under_uniaxial_stress": {"[1 0 0], [1 1 0]": {"HSE06": -97, "DD-r²SCAN": -100, "r²SCAN": -99}, "[0 1 0]": {"HSE06": 95, "DD-r²SCAN": 94, "r²SCAN": 92}}}}, {"charge": -1, "net_spin_μB": 0, "structure_in_HSE06": {"point_group_within_0.1_Å": "m", "in_words": "One B has 3 C at 1.48 to 1.61 Å, and lies 0.64 Å from a site of Si, which in the perfect crystal has 4 neighbours at a mean 1.88 Å. One C lies between the sites, with 1 B at 1.48 Å and 2 C at 1.58 Å.", "nearest_atoms_Å": ["B -0.59 0.34 0.29", "C 0.59 -0.34 -0.29", "C -0.39 0.23 1.85", "C -0.09 -1.64 -0.89", "C 1.38 0.90 -0.89", "C -1.72 0.99 -0.65"]}, "Bader_charges_and_volumes_in_HSE06": "B +1.98 e and 2.5 Å³; C -1.13 e and 9.6 Å³", "elastic_dipole_eV": {"HSE06": [5.1, -5.9, 9.2, 5.6, -9.7, -9.5], "DD-r²SCAN": [5.3, -5.7, 9.7, 5.7, -9.9, -9.6], "r²SCAN": [5.3, -5.6, 9.5, 5.6, -9.7, -9.5]}, "relaxation_volume_Å3": {"HSE06": 2.0, "DD-r²SCAN": 2.1, "r²SCAN": 2.2}, "relaxation_volume_with_the_Fermi_level_at_the_conduction_band_Å3": {"HSE06": 1.6, "DD-r²SCAN": 1.7, "r²SCAN": 1.8}, "slopes_of_the_formation_energy": {"meV_per_%_of_biaxial_strain": {"(0 0 1)": {"HSE06": 26, "DD-r²SCAN": 22, "r²SCAN": 20}}, "meV_per_%_of_strain_under_uniaxial_stress": {"[1 0 0], [0 1 0]": {"HSE06": -56, "DD-r²SCAN": -58, "r²SCAN": -57}, "[1 1 0]": {"HSE06": 143, "DD-r²SCAN": 141, "r²SCAN": 139}}}}], "levels": [{"transition": "(+1/0)", "notes": ["These charges' lowest forms are different centres, on unlike sites. So this level and its shifts hold only if the defect can move from one to the other."], "above_the_valence_band_eV": {"HSE06": 1.74, "DD-r²SCAN": 1.8, "r²SCAN": 1.32}, "growth_of_its_distance_from_the_valence_band_meV_per_GPa": {"HSE06": 4, "DD-r²SCAN": 5, "r²SCAN": 4}, "growth_of_its_distance_from_the_conduction_band_meV_per_GPa": {"HSE06": -2, "DD-r²SCAN": -2, "r²SCAN": -2}}, {"transition": "(0/-1)", "notes": ["These charges' lowest forms are different centres, on unlike sites. So this level and its shifts hold only if the defect can move from one to the other."], "above_the_valence_band_eV": {"HSE06": 2.68, "DD-r²SCAN": 2.91, "r²SCAN": 2.33}, "growth_of_its_distance_from_the_valence_band_meV_per_GPa": {"HSE06": -5, "DD-r²SCAN": -5, "r²SCAN": -5}, "growth_of_its_distance_from_the_conduction_band_meV_per_GPa": {"HSE06": 7, "DD-r²SCAN": 8, "r²SCAN": 7}}], "agreement_of_the_methods": "Each of the defect's volumes and slopes has 3 methods. Of the 17 that aren't close to zero, they agree on every sign, and their range is a median 7% of the largest size. They agree on the order of the charges' volumes.", "series_in_HSE06": {"hydrostatic_pressure": {"volume_change_%": [-1.5, 0.0, 1.5], "pressure_GPa": [3.6, 0.0, -3.38], "band_gap_eV": [3.154, 3.146, 3.137], "charge_+1": {"change_in_formation_energy_meV": [44, 0, -44], "the_same_at_the_conduction_band_meV": [52, 0, -52], "mean_distance_from_B_to_its_3_nearest_C_Å": [1.526, 1.532, 1.538], "mean_distance_from_C_to_its_2_nearest_C_Å": [1.459, 1.464, 1.468]}, "charge_0": {"change_in_formation_energy_meV": [59, 0, -59], "mean_distance_from_B_to_its_3_nearest_C_Å": [1.532, 1.538, 1.544], "mean_distance_from_C_to_its_1_nearest_B_Å": [1.458, 1.462, 1.465]}, "charge_-1": {"change_in_formation_energy_meV": [42, 0, -43], "mean_distance_from_B_to_its_3_nearest_C_Å": [1.548, 1.554, 1.56], "mean_distance_from_C_to_its_1_nearest_B_Å": [1.48, 1.483, 1.487]}, "(+1/0)_between_different_centres_above_the_valence_band_eV": [1.758, 1.742, 1.727], "(0/-1)_between_different_centres_above_the_valence_band_eV": [2.658, 2.675, 2.691]}, "biaxial_strain_on_(0 0 1)": {"strain_%": [-2.0, -1.0, 0.0, 1.0, 2.0], "stress_GPa": [-13.71, -6.58, 0.0, 6.06, 11.62], "volume_change_per_unit_strain": 1.8, "band_gap_eV": [2.986, 3.073, 3.146, 3.145, 3.042], "rise_of_the_valence_top_beyond_its_mean_slope_meV": [14, 3, 0, 62, 158], "charge_+1": {"change_in_formation_energy_meV": [226, 118, 0, -66, -110], "the_same_at_the_conduction_band_meV": [66, 45, 0, -67, -214], "mean_distance_from_B_to_its_3_nearest_C_Å": [1.513, 1.523, 1.532, 1.542, 1.552], "mean_distance_from_C_to_its_2_nearest_C_Å": [1.456, 1.46, 1.464, 1.467, 1.47]}, "charge_0": {"change_in_formation_energy_meV": [119, 72, 0, -93, -203], "mean_distance_from_B_to_its_3_nearest_C_Å": [1.522, 1.53, 1.538, 1.547, 1.556], "mean_distance_from_C_to_its_1_nearest_B_Å": [1.453, 1.457, 1.462, 1.466, 1.471]}, "charge_-1": {"change_in_formation_energy_meV": [-107, -40, 0, -47, -150], "mean_distance_from_B_to_its_3_nearest_C_Å": [1.545, 1.549, 1.554, 1.558, 1.562], "mean_distance_from_C_to_its_1_nearest_B_Å": [1.473, 1.478, 1.483, 1.489, 1.496]}, "(+1/0)_between_different_centres_above_the_valence_band_eV": [1.635, 1.696, 1.742, 1.715, 1.649], "(0/-1)_between_different_centres_above_the_valence_band_eV": [2.449, 2.564, 2.675, 2.721, 2.728]}, "uniaxial_stress_along_[1 0 0]_unless_another_is_named": {"strain_%": [-1.0, 0.0, 1.0], "stress_GPa": [-5.12, 0.0, 4.87], "volume_change_per_unit_strain": 0.71, "band_gap_eV": [3.04, 3.146, 3.068], "rise_of_the_valence_top_beyond_its_mean_slope_meV": [55, 0, 50], "charge_+1": {"direction": ["[1 1 0]", null, "[1 0 0]"], "change_in_formation_energy_meV": [-24, 0, -67], "the_same_at_the_conduction_band_meV": [-130, 0, -145], "mean_distance_from_B_to_its_3_nearest_C_Å": [1.527, 1.532, 1.535], "mean_distance_from_C_to_its_2_nearest_C_Å": [1.462, 1.464, 1.465]}, "charge_0": {"direction": ["[0 1 0]", null, "[1 0 0]"], "change_in_formation_energy_meV": [-97, 0, -103], "mean_distance_from_B_to_its_3_nearest_C_Å": [1.533, 1.538, 1.541], "mean_distance_from_C_to_its_1_nearest_B_Å": [1.463, 1.462, 1.465]}, "charge_-1": {"direction": ["[1 1 0]", null, "[1 0 0]"], "change_in_formation_energy_meV": [-200, 0, -113], "mean_distance_from_B_to_its_3_nearest_C_Å": [1.553, 1.554, 1.556], "mean_distance_from_C_to_its_1_nearest_B_Å": [1.484, 1.483, 1.487]}, "(+1/0)_between_different_centres_above_the_valence_band_eV": [1.669, 1.742, 1.707], "(0/-1)_between_different_centres_above_the_valence_band_eV": [2.572, 2.675, 2.665]}}, "run_times": ["HSE06 relaxation and search for lower states of the perfect supercell, in the DFT code (400 atoms): 36 s on one H200.", "HSE06 relaxation and search for lower states, in the DFT code, 3 runs (401 atoms): 32 to 37 s each on one H100.", "HSE06 relaxations and searches for lower states under strain of the perfect supercell, in the DFT code, 4 runs (400 atoms): 63 to 113 s each on one H200.", "HSE06 relaxations and searches for lower states under strain of the perfect supercell, in the DFT code (400 atoms): 61 s on one H100.", "HSE06 relaxations and searches for lower states under strain, in the DFT code, 3 runs (401 atoms): 198 to 222 s each on one H100.", "DD-r²SCAN relaxation and search for lower states of the perfect supercell, in the DFT code (400 atoms): 45 s on one H100.", "DD-r²SCAN relaxation and search for lower states, in the DFT code, 3 runs (401 atoms): 40 to 51 s each on one H100.", "r²SCAN relaxation and search for lower states of the perfect supercell, in the DFT code (400 atoms): 122 s on 16 vCPUs (AMD EPYC).", "r²SCAN relaxation and search for lower states, in the DFT code, 3 runs (401 atoms): 135 to 279 s each on 16 vCPUs (AMD EPYC, Intel Xeon)."]}